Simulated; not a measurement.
{"formula": "Sr(OH)Br·4H2O", "space_group": "P-1", "property": "band gap", "method": {"name": "HSE06, without phonons or spin–orbit coupling, but for the values that name the coupling", "program": "dft", "known_error": "In our tests on crystals other than halides to which it gave 4 to 6 eV, HSE06 missed 14 measured band gaps by 0.4 eV on average, nearly always too narrow, and 28 edges of absorption by as much, either way."}, "values": {"band_gap_eV": 5.52, "gap_type": "direct", "valence_top_at": "Γ", "conduction_bottom_at": "Γ", "least_direct_gap_eV": 5.52, "band_gap_with_spin_orbit_eV": 5.46}, "structure": {"cell": {"a": 5.933, "b": 7.537, "c": 7.645, "alpha": 89.93, "beta": 72.13, "gamma": 88.46}, "sites": [["Sr", "2i", 0.1732, 0.4586, 0.2162], ["O", "2i", 0.142, 0.6585, 0.9347], ["O", "2i", 0.1765, 0.6608, 0.5021], ["O", "2i", 0.1973, 0.318, 0.6823], ["O", "2i", 0.4578, 0.3343, 0.9056], ["O", "2i", 0.4794, 0.3129, 0.3491], ["H", "2i", 0.1042, 0.7817, 0.972], ["H", "2i", 0.1281, 0.2005, 0.6992], ["H", "2i", 0.1457, 0.7819, 0.4699], ["H", "2i", 0.2928, 0.6648, 0.8279], ["H", "2i", 0.3079, 0.3198, 0.5508], ["H", "2i", 0.3142, 0.6709, 0.5526], ["H", "2i", 0.3641, 0.3265, 0.8179], ["H", "2i", 0.4727, 0.7845, 0.0951], ["H", "2i", 0.4586, 0.1887, 0.3271], ["Br", "2i", 0.1634, 0.0098, 0.2133]], "relaxed_in": "r²SCAN+rVV10", "starting_structure": "a guess, made by putting other elements into another crystal's structure, and relaxing or resizing it with learned potentials"}, "ground_state": {"method": "r²SCAN+rVV10", "program": "dft", "energy_above_hull_meV_per_atom": 0, "band_gap_eV": 4.65, "magnetic_order": "none"}, "notes_on_the_results": {"notes": ["The gap with spin–orbit coupling is HSE06's, less the 0.06 eV that the coupling takes from the gap in r²SCAN on this structure."]}, "run_times": {"this_property": ["HSE06 single point with band energies (32 atoms, 24 k-points, bands at 4 k-points): 38 s on 16 vCPUs (Intel Xeon).", "r²SCAN single point, 2 runs (32 atoms): 5 s (36 k-points) and 20 s (144 k-points) on 16 vCPUs.", "r²SCAN single point with band energies, 2 runs (32 atoms, 36 k-points): 9 s (bands at 8 k-points) and 12 s (bands at 112 k-points) on 16 vCPUs (Intel Xeon).", "r²SCAN+SOC single point with band energies (32 atoms, 36 k-points, with a search for the band edges over many further k-points): 17 s on 16 vCPUs (Intel Xeon).", "Together these used 27 vCPU-minutes.", "Of these, the runs added for a study of the band edges with spin–orbit coupling (methods run: r²SCAN, r²SCAN+SOC) used 17 vCPU-minutes.", "A calculation may also rest on runs that weren't added for it."]}}